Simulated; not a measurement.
{"series": "Diffusion of Ag along interfaces of Rh (fcc)", "what_changes": "the liner or cap", "about": "These values are gathered from the members' own records, and the series may have further members that aren't given here. A pair of members is compared in the methods that have both. The methods disagree on it if two put it in opposite orders, each by more than any stated margin, and it's otherwise too close to tell if one is within that margin. Signs are counted likewise. A percentage is null where the mean size is within the margin. Agreement between methods doesn't show that they're right.", "quantities": [{"quantity": "activation energy in the easiest direction, in eV", "methods_and_checks": ["r²SCAN forms and saddles in the DFT code, from a learned potential's search, with the other methods as single points on those structures, scaled to their own lattices. They're at 0 K, with one defect in a small periodic cell. Each activation energy counts from the lowest state in its own cell, so an interface that binds the mover can have a higher one than the crystal and still carry more. H, B, C, N and O were made to travel only as interstitials. Guests weren't tried inside the liner or cap. This sort missed its lab check, of activation energies along wires' interfaces. Differences between liners or caps were off by 0.39 eV, or 128% of their measured size. Real liners and caps are often amorphous, and ours are crystals."], "members": [{"member": "coincidence interface of Rh(111) with N-terminated TiN(111)", "r²SCAN": 1.99, "PBEsol": 2.59, "RPBE": 1.72}, {"member": "coincidence interface of Rh(111) with Si-terminated 3C-SiC(111)", "r²SCAN": 3.04, "PBEsol": 3.29, "RPBE": 2.87}, {"member": "coincidence interface of Rh(111) with Ta-terminated WC-type TaN(0001)", "r²SCAN": 3.02, "PBEsol": 3.37, "RPBE": 2.79}, {"member": "coincidence interface of Rh(111) with Ti-terminated TiN(111)", "note": "For Ag in place of Rh, with one Rh vacancy, at the interface: the host can rebuild around it into a structure that is 0.66 eV lower in r²SCAN, at the relaxations' settings. That was set aside, so its forms here are only metastable, and a route through rebuilt ones might have a lower top.", "r²SCAN": 3.14, "PBEsol": 3.39, "RPBE": 2.91}, {"member": "coincidence interface of Rh(111) with β-Si3N4(0001)", "r²SCAN": 3.0, "PBEsol": 3.19, "RPBE": 2.74}], "agreement": {"margin": 0.05, "all methods": {"on_each_member's_sign": {"agree": 5, "disagree": 0}, "on_each_pair's_order": {"agree": 5, "disagree": 1, "too_close_to_tell": 4}}, "PBEsol against r²SCAN": {"on_each_member's_sign": {"agree": 5, "disagree": 0}, "on_each_pair's_order": {"agree": 6, "disagree": 0, "too_close_to_tell": 4}, "mean_difference": 0.328, "mean_absolute_difference_as_percent_of_the_mean_size": 11.6, "mean_absolute_difference_in_changes_between_members_as_percent_of_their_mean_size": 39.3}, "RPBE against r²SCAN": {"on_each_member's_sign": {"agree": 5, "disagree": 0}, "on_each_pair's_order": {"agree": 6, "disagree": 0, "too_close_to_tell": 4}, "mean_difference": -0.232, "mean_absolute_difference_as_percent_of_the_mean_size": 8.2, "mean_absolute_difference_in_changes_between_members_as_percent_of_their_mean_size": 9.8}}}, {"quantity": "segregation energy of the lowest state, in eV (negative where it's bound)", "methods_and_checks": ["r²SCAN forms and saddles in the DFT code, from a learned potential's search, with the other methods as single points on those structures, scaled to their own lattices. They're at 0 K, with one defect in a small periodic cell. Each activation energy counts from the lowest state in its own cell, so an interface that binds the mover can have a higher one than the crystal and still carry more. H, B, C, N and O were made to travel only as interstitials. Guests weren't tried inside the liner or cap. This sort missed its lab check, of activation energies along wires' interfaces. Differences between liners or caps were off by 0.39 eV, or 128% of their measured size. Real liners and caps are often amorphous, and ours are crystals."], "members": [{"member": "coincidence interface of Rh(111) with N-terminated TiN(111)", "r²SCAN": -0.49, "PBEsol": -0.41, "RPBE": -0.45}, {"member": "coincidence interface of Rh(111) with Si-terminated 3C-SiC(111)", "r²SCAN": -0.37, "PBEsol": -0.35, "RPBE": -0.36}, {"member": "coincidence interface of Rh(111) with Ta-terminated WC-type TaN(0001)", "r²SCAN": -0.38, "PBEsol": -0.34, "RPBE": -0.37}, {"member": "coincidence interface of Rh(111) with Ti-terminated TiN(111)", "note": "For Ag in place of Rh, with one Rh vacancy, at the interface: the host can rebuild around it into a structure that is 0.66 eV lower in r²SCAN, at the relaxations' settings. That was set aside, so its forms here are only metastable, and a route through rebuilt ones might have a lower top.", "r²SCAN": -0.35, "PBEsol": -0.3, "RPBE": -0.33}, {"member": "coincidence interface of Rh(111) with β-Si3N4(0001)", "r²SCAN": -1.01, "PBEsol": -0.99, "RPBE": -0.93}], "agreement": {"margin": 0.05, "all methods": {"on_each_member's_sign": {"agree": 5, "disagree": 0}, "on_each_pair's_order": {"agree": 7, "disagree": 0, "too_close_to_tell": 3}}, "PBEsol against r²SCAN": {"on_each_member's_sign": {"agree": 5, "disagree": 0}, "on_each_pair's_order": {"agree": 7, "disagree": 0, "too_close_to_tell": 3}, "mean_difference": 0.042, "mean_absolute_difference_as_percent_of_the_mean_size": 8.1, "mean_absolute_difference_in_changes_between_members_as_percent_of_their_mean_size": 10.4}, "RPBE against r²SCAN": {"on_each_member's_sign": {"agree": 5, "disagree": 0}, "on_each_pair's_order": {"agree": 7, "disagree": 0, "too_close_to_tell": 3}, "mean_difference": 0.032, "mean_absolute_difference_as_percent_of_the_mean_size": 6.2, "mean_absolute_difference_in_changes_between_members_as_percent_of_their_mean_size": 11.8}}}, {"quantity": "activation energy in the easiest direction less the perfect crystal's, in eV", "methods_and_checks": ["r²SCAN forms and saddles in the DFT code, from a learned potential's search, with the other methods as single points on those structures, scaled to their own lattices. They're at 0 K, with one defect in a small periodic cell. Each activation energy counts from the lowest state in its own cell, so an interface that binds the mover can have a higher one than the crystal and still carry more. H, B, C, N and O were made to travel only as interstitials. Guests weren't tried inside the liner or cap. This sort missed its lab check, of activation energies along wires' interfaces. Differences between liners or caps were off by 0.39 eV, or 128% of their measured size. Real liners and caps are often amorphous, and ours are crystals."], "members": [{"member": "coincidence interface of Rh(111) with N-terminated TiN(111)", "r²SCAN": -1.46, "PBEsol": -1.23, "RPBE": -1.48}, {"member": "coincidence interface of Rh(111) with Si-terminated 3C-SiC(111)", "r²SCAN": -0.42, "PBEsol": -0.53, "RPBE": -0.34}, {"member": "coincidence interface of Rh(111) with Ta-terminated WC-type TaN(0001)", "r²SCAN": -0.43, "PBEsol": -0.45, "RPBE": -0.41}, {"member": "coincidence interface of Rh(111) with Ti-terminated TiN(111)", "note": "For Ag in place of Rh, with one Rh vacancy, at the interface: the host can rebuild around it into a structure that is 0.66 eV lower in r²SCAN, at the relaxations' settings. That was set aside, so its forms here are only metastable, and a route through rebuilt ones might have a lower top.", "r²SCAN": -0.32, "PBEsol": -0.43, "RPBE": -0.29}, {"member": "coincidence interface of Rh(111) with β-Si3N4(0001)", "r²SCAN": -0.46, "PBEsol": -0.64, "RPBE": -0.46}], "agreement": {"margin": 0.05, "all methods": {"on_each_member's_sign": {"agree": 5, "disagree": 0}, "on_each_pair's_order": {"agree": 5, "disagree": 1, "too_close_to_tell": 4}}, "PBEsol against r²SCAN": {"on_each_member's_sign": {"agree": 5, "disagree": 0}, "on_each_pair's_order": {"agree": 6, "disagree": 0, "too_close_to_tell": 4}, "mean_difference": -0.038, "mean_absolute_difference_as_percent_of_the_mean_size": 21.0, "mean_absolute_difference_in_changes_between_members_as_percent_of_their_mean_size": 39.2}, "RPBE against r²SCAN": {"on_each_member's_sign": {"agree": 5, "disagree": 0}, "on_each_pair's_order": {"agree": 6, "disagree": 0, "too_close_to_tell": 4}, "mean_difference": 0.022, "mean_absolute_difference_as_percent_of_the_mean_size": 4.9, "mean_absolute_difference_in_changes_between_members_as_percent_of_their_mean_size": 9.9}}}, {"quantity": "activation energy of that mover's dilute flux in the easiest direction less the perfect crystal's, in eV (with the segregation energy counted)", "methods_and_checks": ["r²SCAN forms and saddles in the DFT code, from a learned potential's search, with the other methods as single points on those structures, scaled to their own lattices. They're at 0 K, with one defect in a small periodic cell. Each activation energy counts from the lowest state in its own cell, so an interface that binds the mover can have a higher one than the crystal and still carry more. H, B, C, N and O were made to travel only as interstitials. Guests weren't tried inside the liner or cap. This sort missed its lab check, of activation energies along wires' interfaces. Differences between liners or caps were off by 0.39 eV, or 128% of their measured size. Real liners and caps are often amorphous, and ours are crystals."], "members": [{"member": "coincidence interface of Rh(111) with N-terminated TiN(111)", "r²SCAN": -1.95, "PBEsol": -1.65, "RPBE": -1.94}, {"member": "coincidence interface of Rh(111) with Si-terminated 3C-SiC(111)", "r²SCAN": -0.78, "PBEsol": -0.88, "RPBE": -0.7}, {"member": "coincidence interface of Rh(111) with Ta-terminated WC-type TaN(0001)", "r²SCAN": -0.81, "PBEsol": -0.79, "RPBE": -0.78}, {"member": "coincidence interface of Rh(111) with Ti-terminated TiN(111)", "note": "For Ag in place of Rh, with one Rh vacancy, at the interface: the host can rebuild around it into a structure that is 0.66 eV lower in r²SCAN, at the relaxations' settings. That was set aside, so its forms here are only metastable, and a route through rebuilt ones might have a lower top.", "r²SCAN": -0.67, "PBEsol": -0.74, "RPBE": -0.61}, {"member": "coincidence interface of Rh(111) with β-Si3N4(0001)", "r²SCAN": -1.46, "PBEsol": -1.62, "RPBE": -1.39}], "agreement": {"margin": 0.05, "all methods": {"on_each_member's_sign": {"agree": 5, "disagree": 0}, "on_each_pair's_order": {"agree": 7, "disagree": 1, "too_close_to_tell": 2}}, "PBEsol against r²SCAN": {"on_each_member's_sign": {"agree": 5, "disagree": 0}, "on_each_pair's_order": {"agree": 7, "disagree": 0, "too_close_to_tell": 3}, "mean_difference": -0.002, "mean_absolute_difference_as_percent_of_the_mean_size": 11.5, "mean_absolute_difference_in_changes_between_members_as_percent_of_their_mean_size": 32.1}, "RPBE against r²SCAN": {"on_each_member's_sign": {"agree": 5, "disagree": 0}, "on_each_pair's_order": {"agree": 9, "disagree": 0, "too_close_to_tell": 1}, "mean_difference": 0.05, "mean_absolute_difference_as_percent_of_the_mean_size": 4.4, "mean_absolute_difference_in_changes_between_members_as_percent_of_their_mean_size": 5.6}}}]}